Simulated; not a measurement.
{"formula": "Sc2NiPt3", "space_group": "Cmmm", "property": "orbital make-up of the electronic states", "method": {"name": "r²SCAN, with Löwdin's projections of the states", "program": "our DFT code", "known_error": "In our tests on 61 crystals, our DFT code and VASP agreed within 0.05 eV on a centre and 1 point on a share nine times in ten, but another choice of orbitals often changes a share by 10 to 60% of itself, and typically moves a centre by 0.1 eV, or by 0.3 for an early metal's d and 0.7 for a metal's p."}, "notes": ["Our DFT code projects the states on free atoms' orbitals, made orthogonal by Löwdin's method, and our own script averages over energy, so counts and shares are approximate.", "A shell's centre is the mean energy of the middle 80% of its filled states, over all its element's atoms, and its marks are the means around their 10% and 90% points. Its count includes its share of the bonds, so a formally empty shell has one too.", "Energies are from the Fermi level, and states are counted down to −12 eV, or −17 for Sc 3d. A shell may have gaps between its marks, so its centre is a mean and needn't be a level. Weight in a distant band can pull a mark far out, and the centre too.", "Densities of states are of both spins, and are converged to about 5%, except beside narrow peaks and in dips. Those at the Fermi level are averaged over about 0.1 eV, so beside a steep edge they take in its tail.", "The rest of the states lies in shells that aren't named, such as most elements' outer s, or in no orbital, as between the atoms. Most metals' empty p shells aren't projected on, so their neighbours' counts and shares take in part of that weight.", "The d shell of Sc is wide enough to take in part of the neighbours' states, so its weight in the filled states and at the Fermi level can be too high.", "These states are calculated without spin–orbit coupling, which would split Pt 5d."], "structure": {"cell": {"a": 3.975, "b": 12.278, "c": 3.825}, "sites": [["Sc", "4i", 0, 0.3472, 0], ["Ni", "2a", 0, 0, 0], ["Pt", "2c", 0.5, 0, 0.5], ["Pt", "4j", 0, 0.1636, 0.5]], "relaxed_in": "r²SCAN", "starting_structure": "a guess, made by putting other elements into another crystal's structure, and relaxing or resizing it with learned potentials"}, "values": {"filled_shells": {"Sc 3d": {"electrons_per_atom": 1.9, "centre_eV": -3.06, "lower_mark_eV": -5.5, "upper_mark_eV": -0.7}, "Ni 3d": {"electrons_per_atom": 8.9, "centre_eV": -1.46, "lower_mark_eV": -3.4, "upper_mark_eV": -0.7}, "Pt 5d": {"electrons_per_atom": 9.0, "centre_eV": -3.74, "lower_mark_eV": -5.4, "upper_mark_eV": -1.8}}, "states_at_the_fermi_level_per_eV_per_atom": 0.34, "mean_states_per_eV_per_atom_in_ranges_from_the_fermi_level": {"−1.5 to 0 eV": 1.05, "−0.3 to 0 eV": 0.44, "0 to 0.3 eV": 0.25, "0 to 1.5 eV": 0.46}, "shares_at_the_fermi_level_percent": {"Pt 5d": 29, "Sc 3d": 25, "Ni 3d": 17, "the rest": 28}, "states_at_the_fermi_level_per_eV_per_atom_of_its_element": {"Sc 3d": 0.26, "Ni 3d": 0.35, "Pt 5d": 0.2}}, "ground_state": {"method": "r²SCAN", "program": "our DFT code", "energy_above_hull_meV_per_atom": 0, "magnetic_order": "none"}, "notes_on_the_results": {"notes": ["Within 1.5 eV of the Fermi level the density of states, per eV and atom and averaged over about 0.1 eV, is highest (1.99) at the lower end of that range. Within 1.5 eV of the Fermi level it is lowest (0.21) at +0.30 eV."]}, "run_times": {"this_property": ["Our DFT code, r²SCAN single point with density of states (6 atoms, 9×9×9 k-mesh, 17×17×17 k-mesh for the density of states): 23 s on 16 vCPUs (AMD EPYC)."]}}